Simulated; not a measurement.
{"formula": "UTeBr", "space_group": "Pmmn", "property": "effective masses", "method": {"name": "r²SCAN+rVV10 without spin–orbit coupling or phonons, as the bare bands' conductivity masses, averaged over each edge's carriers at 300 K", "program": "The DFT code and BoltzTraP2 26.3.1", "known_error": "We have no test on magnets or on bands as narrow as its holes', whose masses depend strongly on the functional, and whose real carriers often hop as small polarons."}, "notes": ["The layers lie in the ab plane.", "A carrier's mass is the harmonic mean over directions.", "The distance to the next band is the least at one k-point, among the states within 0.1 eV of the edge.", "The moments are held in their order, which a real crystal may have lost at 300 K. Another order, even of nearly the same energy, can halve or double a heavy mass.", "Values are capped at 50 mₑ. A heavier mass is only rough, and the interpolation's noise can make it far too light.", "In reality an actinide's 5f bands are much changed by spin–orbit coupling and by correlation, which are left out, so the figures for any edge that is made of them are only a rough guide.", "The remaining notes are on the crystal's structure and ground state.", "A partly filled 5f shell has several states in r²SCAN, and a calculation can end in one that is up to 0.1 eV per atom above the lowest, with another gap and another ranking of the magnetic orders.", "The ground state's moments on uranium are the spins alone, without the orbital moments that spin–orbit coupling brings. The real moments on uranium, and their order, may be quite different, or they may vanish.", "r²SCAN puts the filled 5f levels of uranium too high and the empty ones too low, so the real gap may be much wider than r²SCAN's.", "With spin–orbit coupling a gap in r²SCAN+rVV10 is usually too narrow, so it needn't be nearer the real one than the gap without.", "r²SCAN+rVV10 can choose the wrong magnetic order, or give one to a crystal that really has none."], "caution": "Some of these results are doubtful; see the notes after them.", "values": {"electron_mass_mₑ": 1.4, "electron_masses_by_direction_mₑ": {"along a": 1.2, "along b": 1.3, "along c": 1.7}, "electron_mass_within_layers_mₑ": 1.2, "electron_density_of_states_mass_mₑ": 2.7, "effective_density_of_conduction_states_at_300_K_per_cm3": 1.1e+20, "distance_to_the_next_conduction_band_of_its_spin_eV": 0.0, "hole_mass_mₑ": 5.1, "hole_masses_by_direction_mₑ": {"along a": 1.8, "along b": "over 50", "along c": "over 50"}, "hole_mass_within_layers_mₑ": 3.4, "hole_density_of_states_mass_mₑ": 8.3, "effective_density_of_valence_states_at_300_K_per_cm3": 6e+20, "distance_to_the_next_valence_band_of_its_spin_eV": 0.0}, "structure": {"origin_choice": 2, "cell": {"a": 4.422, "b": 6.243, "c": 8.19}, "sites": [["U", "2a", 0.25, 0.25, 0.1599], ["Te", "2b", 0.25, 0.75, 0.1202], ["Br", "2b", 0.25, 0.75, 0.6061]], "relaxed_in": "r²SCAN+rVV10", "starting_structure": "a guess, made by putting other elements into a known structure and scaling its cell"}, "ground_state": {"method": "r²SCAN+rVV10", "program": "dft", "energy_above_hull_meV_per_atom": 99, "magnetic_order": "antiferromagnetic"}, "notes_on_the_results": {"notes": ["Two bands of one spin meet at the conduction bottom, to within 5 meV.", "Holes: 1.75 mₑ along a, 100 along b and 320 along c, with a harmonic mean of 5.14. Within the layers the mass runs from 1.75 mₑ along a to 100 along b, with a harmonic mean of 3.44, or 3.38 with the heavier counted as 50. Their density-of-states mass, with all bands and valleys, is 8.33 mₑ. At the edge's own wavevector, the next band of its spin lies 0.12 eV lower. Among the states within 0.1 eV of the edge, that vertical distance falls to zero.", "The gap of these bands, 0.66 eV, is well under HSE06's, 1.66, so their edges may be other states than the real ones, or have other shapes.", "The magnetic cell is twice as large as the crystal's primitive cell. That folds the bands, so the next band can be the same one, brought from another wavevector.", "The remaining notes are on the crystal's structure and ground state.", "In its magnetic order, a distortion shifts atoms by up to 0.01 Å, which is averaged out in the structure that is given."]}, "run_times": {"this_property": ["r²SCAN+rVV10 single point with band energies, 6 runs (12 atoms, 96 k-points, spin-polarised): from 4.4 min (bands at 320 k-points) to 15 min (bands at 267 k-points) on 16 vCPUs, summing to 61 min.", "BoltzTraP2, band interpolation and Boltzmann transport (12 atoms, 20 bands, 530 irreducible k-points): 11 s on 4 vCPUs (AMD EPYC).", "Together these used 16 vCPU-hours."]}}